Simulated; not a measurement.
{"material": "Cmcm ZrTe₅(010) on Fddd BaAu₂P₄(011)", "family": "metals on semiconductors and insulators", "design": {"substrate": "BaAu2P4", "film": "ZrTe5", "fit": 1}, "method": "One abrupt interface between two stoichiometric slabs in vacuum, at 0 K, with the film strained to the substrate. Each crystal was relaxed beforehand in r²SCAN+rVV10 in VASP. The learned potential PET-MAD ranked its faces and endings, and with D3 chose the arrangement, and but for a ferromagnet set the film's thinning and inner displacements and each slab's far face, which DFT holds as they are. r²SCAN+rVV10 in our DFT code (PAW, 480 eV, dipole correction) relaxed up to 6 Å on each side of the interface, and the same atoms of each slab alone, for up to three pairs of endings. The values are those of the pair with the highest work of separation less what its two cuts cost in the potential. Band edges are those of the unstrained bulk crystals in HSE06, plus any spin–orbit shift from r²SCAN in VASP, lined up by the atoms' potentials in each slab's middle, and followed to the interface along any field there.", "check_against_measurements": {"summary": "The barriers were compared with published measurements on 249 pairs, whatever face was measured and with a pair's two barriers related by its measured gap, and were 0.45 eV off for electrons and 0.53 for holes (root mean square), with the largest misses on wide gaps. Their differences between two substrates under one metal beat predicting none, though for electrons only narrowly without the gaps of over 5 eV, but those between two metals on one substrate didn't: they were 0.44 eV off against 0.38, though 70% of those measured at 0.2 eV or more had the right sign. The works were compared with those of 62 pairs, mostly from liquid drops on ceramics or glass and then raised by 28% (the median by which the solid metals' calculated surface energies exceed their liquids' measured surface tensions), and were 0.76 J/m² too high on average, most of all on nitrides, SiC and diamond, and their differences were worse than predicting none (1.04 against 0.54 J/m²). The dipole is unchecked. Where two metals' barriers were calculated to differ by 0.65 eV or more, the measured difference was typically a third of that, so a ranking of metals is the calculation's, and may not hold in real contacts. The 25 electron barriers that were calculated at 0.6 eV or less, with 1.5 eV or more for holes, were 0.5 eV too low on average. About a fifth of the library was added after this comparison: most of its magnets, ordered alloys and semimetals, every crystal of over 24 atoms, and those with Pr, Nd or a noble gas. Eleven electron barriers with those metals, seven of them Cr's, were then 0.77 eV off, or 0.43 without Cr on BN, which was 2.2 eV too low. Three more were stopped unfinished.", "properties": {"electron barrier": {"bar": "missed, with an error in a change of substrate of 0.63 eV, against a bar of 0.40 and 1.31 for predicting no change", "least_change_taken_as_resolved": "0.65 eV"}, "hole barrier": {"bar": "missed, with an error in a change of substrate of 0.80 eV, against a bar of 0.40 and 1.71 for predicting no change", "least_change_taken_as_resolved": "0.8 eV"}}, "failed": {"a barrier's change between two metals on one substrate": "an error of 0.44 eV, against a bar of 0.40 and 0.38 for predicting no change", "work of separation": "an error in a change of 1.04 J/m², against a bar of 0.45 and 0.54 for predicting no change"}}, "known_limit": "Against measurements of liquid metals on crystals with a gap, this method's works of separation did worse than predicting no change. They are those of ideal, clean faces, and can be many times the measured ones, above all on diamond, SiC and nitrides. Our DFT code often warns that a k-mesh, which is shifted off Γ, lacks the crystal's symmetry. For 107 bulk crystals with that warning, the HSE06 gaps were within 0.1 eV of VASP's. Its effect on the slabs is untested.", "warnings": ["Nothing tests whether the two crystals would react, or whether this interface could be grown. Other faces, endings or oxygen contents can give very different values."], "caution": "Some of these results are doubtful; see the notes after them.", "substrate": {"formula": "BaAu2P4", "space_group": "Fddd", "lattice_lengths_A": [6.518, 8.895, 21.862], "face": "(011)", "cells_in_the_ending": 1, "outer_planes_before_relaxing": "Au₂P₂, P₂ at 1.3 Å, Ba₂ at 1.6 Å, P₂ at 1.9 Å", "hse06_gap_eV": 0.77, "spin_orbit_coupling_included": true, "bare_ionisation_energy_eV": 5.08, "bare_electron_affinity_eV": 4.32}, "film": {"formula": "ZrTe5", "space_group": "Cmcm", "lattice_lengths_A": [4.016, 14.85, 13.684], "face": "(010)", "cells_in_the_ending": 1, "outer_planes_before_relaxing": "Te₂, ZrTe at 1.6 Å, Te₂ at 2.1 Å", "bare_work_function_eV": 4.39}, "fit": "3 cells of ZrTe₅(010) on 2 of BaAu₂P₄(011), with [100] along [01-1], in 153.8 Å² and 240 atoms; the film is strained by −2.1% and −4.7% in the plane and +2.0% along its normal", "values": {"electron_barrier_eV": 0.66, "hole_barrier_eV": 0.1, "work_of_separation_J_per_m2": 0.43, "shortest_distance_across_A": 2.53, "interface_dipole_eV": -0.59}, "standard_errors": {"electron_barrier_eV": 0.2, "hole_barrier_eV": 0.2}, "definitions": {"electron_barrier_eV": "The substrate's conduction edge less the Fermi level.", "hole_barrier_eV": "The Fermi level less the substrate's valence edge.", "work_of_separation_J_per_m2": "The energy to part the interface into two relaxed slabs, with the film still strained.", "shortest_distance_across_A": "The shortest distance between an atom of the substrate and one of the film.", "interface_dipole_eV": "How far joining raises the film's levels against the substrate's, from where a common vacuum level puts them.", "standard_errors": "Rough allowances for tied endings, a field in a slab or charge in r²SCAN's bands. They aren't statistical, and leave out the method's own error."}, "search": ["the learned potential PET-MAD, with D3's dispersion, relaxed 32 placings, and has a work of separation of 0.41 J/m² for this one", "BaAu₂P₄ ends, before relaxing and in one cell of its face, in Au₂P₂, P₂ at 1.3 Å, Ba₂ at 1.6 Å, P₂ at 1.9 Å", "ZrTe₅ ends, before relaxing and in one cell of its face, in Te₂, ZrTe at 1.6 Å, Te₂ at 2.1 Å"], "other_endings": [], "bonding": "shortest distance across 2.53 Å (Te–P, the film's atom first); contacts within 1.17 times their covalent radii and 0.7 Å of both atoms' shortest: Te–P 0.7 per nm² at 2.53 Å, Te–Au 2.6 per nm² at 2.67–3.19 Å, Te–Ba 2.0 per nm² at 3.62–3.74 Å", "structure": {"cell_A": [[0.0, 11.801, 0.0], [-13.035, 0.0, 0.0], [0.0, 0.0, 51.84]], "symbols": "P P Au Au P P Ba Ba P P Au Au P P P P Au Au P P Ba Ba P P Au Au P P P P Au Au P P Ba Ba P P Au Au P P P P Au Au P P Ba Ba P P Au Au P P P P Au Au P P Ba Ba P P Au Au P P P P Au Au P P Ba Ba P P Au Au P P P P Au Au P P Ba Ba P P Au Au P P P P Au Au P P Ba Ba P P Au Au P P P P Au Au P P Ba Ba P P Au Au P P P P Au Au P P Ba Ba P P Au Au P P P P Au Au P P Ba Ba P P Au Au P P P P Au Au P P Ba Ba P P Au Au P P Te Te Te Zr Te Te Te Te Zr Te Te Te Te Te Te Zr Te Te Te Te Zr Te Te Te Te Te Te Zr Te Te Te Te Zr Te Te Te Te Te Te Zr Te Te Te Te Zr Te Te Te Te Te Te Zr Te Te Te Te Zr Te Te Te Te Te Te Zr Te Te Te Te Zr Te Te Te", "substrate_atoms": 168, "positions_from_the_learned_potential_A": [[-3.74, 2.23, 6.62], [-1.16, 8.13, 6.64], [-3.0, 6.73, 6.92], [-1.9, 0.84, 6.92], [-6.36, 11.74, 7.72], [-5.06, 5.84, 7.73], [-1.39, 4.1, 8.15], [-3.51, 10.01, 8.14], [-5.3, 1.88, 8.1], [-6.1, 7.78, 8.1], [-1.52, 7.4, 9.42], [-3.37, 1.5, 9.43], [-0.47, 11.2, 9.75], [-4.42, 5.3, 9.76], [-1.35, 1.25, 10.62], [-3.54, 7.15, 10.62], [-13.01, 5.11, 10.92], [-4.92, 11.01, 10.92], [-2.86, 10.35, 11.96], [-2.03, 4.45, 11.96], [-4.89, 2.48, 12.26], [-6.52, 8.38, 12.26], [-2.03, 0.51, 12.56], [-2.86, 6.41, 12.56], [-4.89, 5.79, 13.61], [-6.52, 11.69, 13.61], [-3.66, 9.58, 13.85], [-1.23, 3.68, 13.85], [-4.49, 11.4, 14.79], [-0.4, 5.5, 14.79], [-3.26, 3.39, 15.03], [-1.63, 9.29, 15.03], [-6.12, 8.67, 16.08], [-5.28, 2.77, 16.08], [-1.63, 0.8, 16.38], [-3.26, 6.7, 16.38], [-5.28, 10.63, 16.68], [-6.12, 4.73, 16.68], [-1.63, 4.11, 17.73], [-3.26, 10.01, 17.73], [-0.4, 7.9, 17.97], [-4.49, 2.0, 17.97], [-1.23, 9.73, 18.91], [-3.66, 3.83, 18.91], [-0.0, 1.72, 19.15], [-4.89, 7.62, 19.15], [-2.86, 7.0, 20.2], [-2.03, 1.1, 20.2], [-4.89, 10.93, 20.5], [-6.52, 5.03, 20.5], [-2.03, 8.96, 20.8], [-2.86, 3.06, 20.8], [-4.89, 2.44, 21.84], [-6.52, 8.34, 21.84], [-3.66, 6.23, 22.09], [-1.23, 0.33, 22.09], [-4.49, 8.05, 23.03], [-0.4, 2.15, 23.03], [-3.26, 0.04, 23.27], [-1.63, 5.94, 23.27], [-6.12, 5.32, 24.31], [-5.28, 11.22, 24.31], [-1.63, 9.25, 24.62], [-3.26, 3.35, 24.62], [-5.28, 7.28, 24.92], [-6.12, 1.38, 24.92], [-1.59, 0.69, 26.08], [-3.25, 6.67, 25.97], [-0.35, 4.56, 26.23], [-4.54, 10.39, 26.19], [-1.14, 6.47, 27.01], [-3.59, 0.27, 27.3], [-13.01, 10.14, 27.68], [-4.77, 4.41, 27.4], [-3.01, 4.09, 28.9], [-2.03, 9.29, 28.49], [-5.18, 7.57, 28.63], [-6.57, 1.62, 28.93], [-1.6, 5.93, 29.06], [-3.09, 11.09, 29.22], [-5.22, 10.5, 30.12], [-6.32, 4.78, 30.08], [-4.26, 3.78, 30.62], [-2.28, 7.77, 30.07], [-10.26, 2.23, 6.62], [-7.67, 8.13, 6.64], [-9.52, 6.73, 6.92], [-8.41, 0.84, 6.92], [-12.88, 11.74, 7.72], [-11.58, 5.84, 7.73], [-7.91, 4.1, 8.15], [-10.02, 10.01, 8.14], [-11.81, 1.88, 8.1], [-12.62, 7.78, 8.1], [-8.04, 7.4, 9.42], [-9.89, 1.5, 9.43], [-6.98, 11.2, 9.75], [-10.94, 5.3, 9.76], [-7.87, 1.25, 10.62], [-10.06, 7.15, 10.62], [-6.49, 5.11, 10.92], [-11.43, 11.01, 10.92], [-9.38, 10.35, 11.96], [-8.54, 4.45, 11.96], [-11.41, 2.48, 12.26], [0.0, 8.38, 12.26], [-8.54, 0.51, 12.56], [-9.38, 6.41, 12.56], [-11.41, 5.79, 13.61], [-13.04, 11.69, 13.61], [-10.17, 9.58, 13.85], [-7.75, 3.68, 13.85], [-11.01, 11.4, 14.79], [-6.91, 5.5, 14.79], [-9.78, 3.39, 15.03], [-8.15, 9.29, 15.03], [-12.64, 8.67, 16.08], [-11.8, 2.77, 16.08], [-8.15, 0.8, 16.38], [-9.78, 6.7, 16.38], [-11.8, 10.63, 16.68], [-12.64, 4.73, 16.68], [-8.15, 4.11, 17.73], [-9.78, 10.01, 17.73], [-6.91, 7.9, 17.97], [-11.01, 2.0, 17.97], [-7.75, 9.73, 18.91], [-10.17, 3.83, 18.91], [-6.52, 1.72, 19.15], [-11.41, 7.62, 19.15], [-9.38, 7.0, 20.2], [-8.54, 1.1, 20.2], [-11.41, 10.93, 20.5], [0.0, 5.03, 20.5], [-8.54, 8.96, 20.8], [-9.38, 3.06, 20.8], [-11.41, 2.44, 21.84], [-13.04, 8.34, 21.84], [-10.17, 6.23, 22.09], [-7.75, 0.33, 22.09], [-11.01, 8.05, 23.03], [-6.91, 2.15, 23.03], [-9.78, 0.04, 23.27], [-8.15, 5.94, 23.27], [-12.64, 5.32, 24.31], [-11.8, 11.22, 24.31], [-8.15, 9.25, 24.62], [-9.78, 3.35, 24.62], [-11.8, 7.28, 24.92], [-12.64, 1.38, 24.92], [-8.14, 0.75, 25.94], [-9.78, 6.6, 25.96], [-6.82, 4.5, 26.21], [-11.12, 10.47, 26.27], [-7.76, 6.28, 27.13], [-10.2, 0.51, 27.02], [-6.6, 10.25, 27.34], [-11.32, 4.3, 27.33], [-9.33, 3.67, 28.49], [-8.41, 9.8, 28.75], [-11.02, 7.73, 28.81], [-0.65, 1.61, 29.15], [-8.38, 5.57, 29.12], [-9.49, 11.75, 28.98], [-11.43, 11.12, 30.16], [-12.65, 4.82, 29.88], [-10.89, 3.19, 29.95], [-7.29, 9.53, 30.6], [-6.48, 11.24, 45.22], [-3.71, 11.24, 45.22], [-11.63, 1.39, 43.8], [-5.1, 9.27, 43.54], [-0.99, 11.24, 43.12], [-9.22, 11.24, 43.13], [-2.71, 1.4, 41.86], [-7.49, 1.41, 41.88], [-11.62, 11.23, 41.49], [-5.12, 11.23, 41.22], [-10.23, 1.39, 39.8], [-13.0, 1.4, 39.8], [-6.48, 9.27, 37.68], [-3.71, 9.26, 37.69], [-11.86, 11.26, 36.05], [-5.13, 11.23, 36.02], [-1.09, 9.27, 35.3], [-9.44, 9.24, 35.74], [-2.91, 11.24, 34.17], [-7.65, 11.24, 34.63], [-11.65, 1.42, 33.65], [-5.3, 9.28, 33.68], [-9.83, 11.21, 32.42], [-0.23, 11.22, 32.08], [-6.48, 3.37, 45.22], [-3.71, 3.37, 45.22], [-11.63, 5.33, 43.8], [-5.1, 1.4, 43.54], [-0.99, 3.37, 43.12], [-9.22, 3.37, 43.13], [-2.71, 5.33, 41.86], [-7.49, 5.34, 41.88], [-11.62, 3.36, 41.49], [-5.12, 3.37, 41.22], [-10.23, 5.33, 39.8], [-13.0, 5.33, 39.8], [-6.48, 1.4, 37.68], [-3.71, 1.4, 37.69], [-11.83, 3.37, 36.03], [-5.14, 3.37, 36.04], [-1.09, 1.41, 35.34], [-9.46, 1.43, 35.69], [-2.94, 3.37, 34.2], [-7.58, 3.36, 34.57], [-11.65, 5.24, 33.67], [-5.35, 1.39, 33.68], [-9.76, 3.32, 32.2], [-0.31, 3.33, 32.25], [-6.48, 7.31, 45.22], [-3.71, 7.3, 45.22], [-11.63, 9.26, 43.8], [-5.1, 5.34, 43.54], [-0.99, 7.3, 43.12], [-9.22, 7.3, 43.13], [-2.71, 9.27, 41.86], [-7.49, 9.27, 41.88], [-11.62, 7.3, 41.49], [-5.12, 7.3, 41.22], [-10.23, 9.26, 39.8], [-13.0, 9.26, 39.8], [-6.48, 5.34, 37.68], [-3.71, 5.33, 37.69], [-11.84, 7.29, 35.97], [-5.12, 7.3, 35.99], [-1.1, 5.36, 35.29], [-9.42, 5.34, 35.64], [-2.87, 7.31, 34.1], [-7.6, 7.32, 34.49], [-11.62, 9.35, 33.73], [-5.35, 5.34, 33.7], [-10.04, 7.31, 32.31], [-12.83, 7.39, 31.88]], "relaxed_positions_A": [[-3.74, 2.23, 6.62], [-1.16, 8.13, 6.64], [-3.0, 6.73, 6.92], [-1.9, 0.84, 6.92], [-6.36, 11.74, 7.72], [-5.06, 5.84, 7.73], [-1.39, 4.1, 8.15], [-3.51, 10.01, 8.14], [-5.3, 1.88, 8.1], [-6.1, 7.78, 8.1], [-1.52, 7.4, 9.42], [-3.37, 1.5, 9.43], [-0.47, 11.2, 9.75], [-4.42, 5.3, 9.76], [-1.35, 1.25, 10.62], [-3.54, 7.15, 10.62], [-13.01, 5.11, 10.92], [-4.92, 11.01, 10.92], [-2.86, 10.35, 11.96], [-2.03, 4.45, 11.96], [-4.89, 2.48, 12.26], [-6.52, 8.38, 12.26], [-2.03, 0.51, 12.56], [-2.86, 6.41, 12.56], [-4.89, 5.79, 13.61], [-6.52, 11.69, 13.61], [-3.66, 9.58, 13.85], [-1.23, 3.68, 13.85], [-4.49, 11.4, 14.79], [-0.4, 5.5, 14.79], [-3.26, 3.39, 15.03], [-1.63, 9.29, 15.03], [-6.12, 8.67, 16.08], [-5.28, 2.77, 16.08], [-1.63, 0.8, 16.38], [-3.26, 6.7, 16.38], [-5.28, 10.63, 16.68], [-6.12, 4.73, 16.68], [-1.63, 4.11, 17.73], [-3.26, 10.01, 17.73], [-0.4, 7.9, 17.97], [-4.49, 2.0, 17.97], [-1.23, 9.73, 18.91], [-3.66, 3.83, 18.91], [0.0, 1.72, 19.15], [-4.89, 7.62, 19.15], [-2.86, 7.0, 20.2], [-2.03, 1.1, 20.2], [-4.89, 10.93, 20.5], [-6.52, 5.03, 20.5], [-2.03, 8.96, 20.8], [-2.86, 3.06, 20.8], [-4.89, 2.44, 21.84], [-6.52, 8.34, 21.84], [-3.66, 6.23, 22.09], [-1.23, 0.33, 22.09], [-4.49, 8.05, 23.03], [-0.4, 2.15, 23.03], [-3.26, 0.04, 23.27], [-1.63, 5.94, 23.27], [-6.12, 5.32, 24.31], [-5.28, 11.22, 24.31], [-1.63, 9.25, 24.62], [-3.26, 3.35, 24.62], [-5.28, 7.28, 24.92], [-6.12, 1.38, 24.92], [-1.58, 0.7, 26.06], [-3.25, 6.67, 25.98], [-0.36, 4.58, 26.24], [-4.56, 10.44, 26.23], [-1.12, 6.52, 27.02], [-3.59, 0.34, 27.29], [-12.98, 10.19, 27.7], [-4.77, 4.43, 27.4], [-3.02, 4.11, 28.93], [-2.02, 9.42, 28.54], [-5.22, 7.56, 28.64], [-6.49, 1.67, 28.76], [-1.61, 5.99, 29.07], [-3.09, 11.23, 29.25], [-5.25, 10.61, 30.06], [-6.35, 4.81, 29.98], [-4.32, 3.76, 30.6], [-2.3, 7.89, 30.03], [-10.26, 2.23, 6.62], [-7.67, 8.13, 6.64], [-9.52, 6.73, 6.92], [-8.41, 0.84, 6.92], [-12.88, 11.74, 7.72], [-11.58, 5.84, 7.73], [-7.91, 4.1, 8.15], [-10.02, 10.01, 8.14], [-11.81, 1.88, 8.1], [-12.62, 7.78, 8.1], [-8.04, 7.4, 9.42], [-9.89, 1.5, 9.43], [-6.98, 11.2, 9.75], [-10.94, 5.3, 9.76], [-7.87, 1.25, 10.62], [-10.06, 7.15, 10.62], [-6.49, 5.11, 10.92], [-11.43, 11.01, 10.92], [-9.38, 10.35, 11.96], [-8.54, 4.45, 11.96], [-11.41, 2.48, 12.26], [0.0, 8.38, 12.26], [-8.54, 0.51, 12.56], [-9.38, 6.41, 12.56], [-11.41, 5.79, 13.61], [-13.04, 11.69, 13.61], [-10.17, 9.58, 13.85], [-7.75, 3.68, 13.85], [-11.01, 11.4, 14.79], [-6.91, 5.5, 14.79], [-9.78, 3.39, 15.03], [-8.15, 9.29, 15.03], [-12.64, 8.67, 16.08], [-11.8, 2.77, 16.08], [-8.15, 0.8, 16.38], [-9.78, 6.7, 16.38], [-11.8, 10.63, 16.68], [-12.64, 4.73, 16.68], [-8.15, 4.11, 17.73], [-9.78, 10.01, 17.73], [-6.91, 7.9, 17.97], [-11.01, 2.0, 17.97], [-7.75, 9.73, 18.91], [-10.17, 3.83, 18.91], [-6.52, 1.72, 19.15], [-11.41, 7.62, 19.15], [-9.38, 7.0, 20.2], [-8.54, 1.1, 20.2], [-11.41, 10.93, 20.5], [0.0, 5.03, 20.5], [-8.54, 8.96, 20.8], [-9.38, 3.06, 20.8], [-11.41, 2.44, 21.84], [-13.04, 8.34, 21.84], [-10.17, 6.23, 22.09], [-7.75, 0.33, 22.09], [-11.01, 8.05, 23.03], [-6.91, 2.15, 23.03], [-9.78, 0.04, 23.27], [-8.15, 5.94, 23.27], [-12.64, 5.32, 24.31], [-11.8, 11.22, 24.31], [-8.15, 9.25, 24.62], [-9.78, 3.35, 24.62], [-11.8, 7.28, 24.92], [-12.64, 1.38, 24.92], [-8.15, 0.74, 25.92], [-9.78, 6.6, 25.94], [-6.83, 4.51, 26.22], [-11.07, 10.47, 26.26], [-7.77, 6.32, 27.12], [-10.23, 0.54, 27.03], [-6.62, 10.25, 27.37], [-11.33, 4.29, 27.32], [-9.31, 3.69, 28.52], [-8.48, 9.72, 28.75], [-11.07, 7.69, 28.74], [-0.59, 1.74, 29.04], [-8.43, 5.66, 29.11], [-9.44, 11.74, 28.95], [-11.43, 11.13, 30.07], [-12.66, 4.93, 29.91], [-10.91, 3.29, 29.94], [-7.29, 9.58, 30.59], [-6.51, 11.24, 45.26], [-3.73, 11.24, 45.26], [-11.66, 1.4, 43.83], [-5.12, 9.28, 43.57], [-1.02, 11.24, 43.16], [-9.24, 11.24, 43.17], [-2.74, 1.41, 41.89], [-7.52, 1.41, 41.91], [-11.64, 11.24, 41.52], [-5.14, 11.24, 41.26], [-10.25, 1.4, 39.84], [-13.02, 1.4, 39.84], [-6.51, 9.28, 37.72], [-3.74, 9.27, 37.72], [-11.84, 11.25, 36.09], [-5.14, 11.24, 36.04], [-1.11, 9.27, 35.35], [-9.39, 9.25, 35.72], [-2.89, 11.24, 34.2], [-7.62, 11.24, 34.56], [-11.68, 1.43, 33.7], [-5.29, 9.27, 33.72], [-9.94, 11.19, 32.37], [-0.16, 11.21, 32.08], [-6.51, 3.38, 45.26], [-3.73, 3.37, 45.26], [-11.66, 5.33, 43.83], [-5.12, 1.41, 43.57], [-1.02, 3.38, 43.16], [-9.24, 3.38, 43.17], [-2.74, 5.34, 41.89], [-7.52, 5.35, 41.91], [-11.64, 3.37, 41.52], [-5.14, 3.37, 41.26], [-10.25, 5.33, 39.84], [-13.02, 5.34, 39.84], [-6.51, 1.41, 37.72], [-3.74, 1.4, 37.72], [-11.82, 3.36, 36.09], [-5.15, 3.37, 36.08], [-1.1, 1.4, 35.39], [-9.44, 1.41, 35.69], [-2.93, 3.37, 34.27], [-7.6, 3.37, 34.6], [-11.67, 5.23, 33.74], [-5.32, 1.41, 33.72], [-9.84, 3.33, 32.23], [-0.33, 3.33, 32.28], [-6.51, 7.31, 45.26], [-3.73, 7.31, 45.26], [-11.66, 9.27, 43.83], [-5.12, 5.34, 43.57], [-1.02, 7.31, 43.16], [-9.24, 7.31, 43.17], [-2.74, 9.27, 41.89], [-7.52, 9.28, 41.91], [-11.64, 7.3, 41.52], [-5.14, 7.31, 41.26], [-10.25, 9.27, 39.84], [-13.02, 9.27, 39.84], [-6.51, 5.34, 37.72], [-3.74, 5.34, 37.72], [-11.83, 7.28, 36.05], [-5.14, 7.31, 36.02], [-1.11, 5.34, 35.37], [-9.41, 5.34, 35.68], [-2.87, 7.29, 34.16], [-7.6, 7.3, 34.49], [-11.63, 9.3, 33.82], [-5.33, 5.34, 33.74], [-10.07, 7.29, 32.32], [-12.86, 7.37, 31.96]], "largest_force_eV_per_A": 0.036}, "notes_on_the_results": {"warnings": ["Alone, the slab of BaAu₂P₄ has states deep in its gap, as a face that isn't fully reconstructed does. Its bare levels, the dipole and the work may therefore be far from a real surface's.", "The Fermi level has reached r²SCAN's own valence band, whose carriers hold it back, so the barriers are less sure. The edges are read just behind the relaxed atoms.", "The interface has rearranged, moving an atom of P in BaAu₂P₄ by 1.4 Å. The work includes that, and another search could end elsewhere."]}, "run_times": ["structure search with the learned potential PET-MAD and D3 (240 atoms): 618 s on 16 vCPUs (AMD EPYC).", "r²SCAN+rVV10 potentials and edges of a bulk crystal in our DFT code (14 atoms): 11 s on 16 vCPUs (AMD EPYC).", "HSE06 band edges of a bulk crystal in our DFT code (14 atoms): 13 s on 16 vCPUs (AMD EPYC).", "r²SCAN+rVV10 relaxation of a slab in our DFT code, 3 runs (72 to 240 atoms): 88 to 1,078 s each on 16 vCPUs (AMD EPYC).", "r²SCAN+rVV10 single point of a slab in our DFT code, 2 runs (168 to 240 atoms): 265 to 650 s each on 60 vCPUs (AMD EPYC).", "r²SCAN+rVV10 single point of a slab in our DFT code (72 atoms): 137 s on 16 vCPUs (AMD EPYC)."]}